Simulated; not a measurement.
{"series": "Core-level shifts of the host's atoms around a guest on a site of O next to N on a site of O in hexagonal La₂O₃", "what_changes": "the guest and the charge, and with them at times the shape or the kind of site", "about": "These values are gathered from the members' own records, and the series may have further members that aren't given here. A pair of members is compared in the methods that have both. The methods disagree on it if two put it in opposite orders, each by more than any stated margin, and it's otherwise too close to tell if one is within that margin. Signs are counted likewise. A percentage is null where the mean size is within the margin. Agreement between methods doesn't show that they're right.", "quantities": [{"quantity": "the O 1s shift of any O that is bonded to H, or else of the defect's own O, or else of the one whose bonds it changes most, or if our count of bonds finds none, of the one within 5.5 Å that has the largest initial-state shift, against its own site in the perfect crystal (or, if it's on none, the mean of the sites), in eV", "methods_and_checks": ["Each is a ΔSCF shift in VASP, with a whole core hole, on r²SCAN's structure in a cell of 120 sites, and is positive for a higher binding energy. A small v is a vacancy. This method missed its lab check: r²SCAN's shifts of hosts' atoms were a mean 56% off those measured for the same bonds at surfaces, at interfaces and in films, mostly too large at charged defects and too small at neutral ones, and its shifts of guests were 89% off. That of Si–H in silicon had the wrong sign, and no metal's line was checked."], "members": [{"member": "F_O–N_O(-2)", "note": "The O is on or near a site of its own, 4.0 Å from the nearest part of the defect, and has 4 La at 2.34 to 2.47 Å. It was chosen for its initial-state shift. The site of O that holds F is of kind 1 of 2, which has 6 La at 2.73 Å in the perfect crystal. The site of O that holds N is of kind 2 of 2, which has 4 La at 2.37 to 2.45 Å in the perfect crystal.", "r²SCAN": -0.32, "HSE06": -0.34, "PBEsol": -0.31}, {"member": "F_O–N_O(0)", "note": "The O is on or near a site of its own, 4.9 Å from the nearest part of the defect, and has 4 La at 2.31 to 2.46 Å. It was chosen for its initial-state shift. The site of O that holds F is of kind 1 of 2, which has 6 La at 2.73 Å in the perfect crystal. The site of O that holds N is of kind 2 of 2, which has 4 La at 2.37 to 2.45 Å in the perfect crystal.", "r²SCAN": 0.12, "HSE06": 0.12, "PBEsol": 0.11}], "agreement": {"margin": 0.1, "all methods": {"on_each_member's_sign": {"agree": 2, "disagree": 0}, "on_each_pair's_order": {"agree": 1, "disagree": 0}}, "HSE06 against r²SCAN": {"on_each_member's_sign": {"agree": 2, "disagree": 0}, "on_each_pair's_order": {"agree": 1, "disagree": 0}, "mean_difference": -0.01, "mean_absolute_difference_as_percent_of_the_mean_size": 4.5, "mean_absolute_difference_in_changes_between_members_as_percent_of_their_mean_size": 4.5}, "PBEsol against r²SCAN": {"on_each_member's_sign": {"agree": 2, "disagree": 0}, "on_each_pair's_order": {"agree": 1, "disagree": 0}, "mean_difference": 0.0, "mean_absolute_difference_as_percent_of_the_mean_size": 4.5, "mean_absolute_difference_in_changes_between_members_as_percent_of_their_mean_size": 4.5}}}]}